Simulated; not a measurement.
{"formula": "Mn5S8", "space_group": "C2/m", "property": "orbital make-up of the electronic states", "method": {"name": "r²SCAN, with Löwdin's projections of the states", "program": "our DFT code", "known_error": "In our tests on 61 crystals, our DFT code and VASP agreed within 0.05 eV on a centre and 1 point on a share nine times in ten, but another choice of orbitals often changes a share by 10 to 60% of itself, and typically moves a centre by 0.1 eV, or by 0.3 for an early metal's d and 0.7 for a metal's p."}, "notes": ["Our DFT code projects the states on free atoms' orbitals, made orthogonal by Löwdin's method, and our own script averages over energy, so counts and shares are approximate.", "A shell's centre is the mean energy of the middle 80% of its filled states, over all its element's atoms, and its marks are the means around their 10% and 90% points. Its count includes its share of the bonds, so a formally empty shell has one too.", "Energies are from the Fermi level, and states are counted down to −12 eV, or −17 for S 3p. A shell may have gaps between its marks, so its centre is a mean and needn't be a level. Weight in a distant band can pull a mark far out, and the centre too.", "Densities of states are of both spins, and are converged to about 5%, except beside narrow peaks and in dips. Those at the Fermi level are averaged over about 0.1 eV, so beside a steep edge they take in its tail.", "The rest of the states lies in shells that aren't named, such as most elements' outer s, or in no orbital, as between the atoms. Most metals' empty p shells aren't projected on, so their neighbours' counts and shares take in part of that weight.", "The remaining notes are on the crystal's structure and ground state.", "Without a U, r²SCAN can turn an insulating sulfide or selenide with moments into a metal, as r²SCAN did GaV₄S₈ in our tests, though most such metals had no gap in HSE06 either.", "r²SCAN can give a metal moments that are too large, or that the real one lacks, and can choose the wrong order.", "r²SCAN's large moments on Mn made several metals' volumes over 5% too large in our tests."], "caution": "The crystal's structure or ground state is in some doubt; see the notes after the results.", "structure": {"cell": {"a": 11.67, "b": 6.833, "c": 8.231, "beta": 133.47}, "sites": [["Mn", "2a", 0, 0, 0], ["Mn", "4h", 0, 0.2577, 0.5], ["Mn", "4i", 0.2613, 0, 0.008], ["S", "4i", 0.0192, 0, 0.3225], ["S", "4i", 0.4707, 0, 0.6709], ["S", "8j", 0.2155, 0.2463, 0.1658]], "relaxed_in": "r²SCAN", "starting_structure": "a guess, made by putting other elements into another crystal's structure, and relaxing or resizing it with learned potentials"}, "values": {"filled_shells": {"Mn 3d": {"electrons_per_atom": 5.3, "centre_eV": -3.68, "lower_mark_eV": -5.4, "upper_mark_eV": -1.6}, "S 3p": {"electrons_per_atom": 4.7, "centre_eV": -3.69, "lower_mark_eV": -5.8, "upper_mark_eV": -1.4}}, "states_at_the_fermi_level_per_eV_per_atom": 0.36, "mean_states_per_eV_per_atom_in_ranges_from_the_fermi_level": {"−1.5 to 0 eV": 0.32, "−0.3 to 0 eV": 0.3, "0 to 0.3 eV": 0.4, "0 to 1.5 eV": 0.6}, "shares_at_the_fermi_level_percent": {"S 3p": 54, "Mn 3d": 40, "the rest": 6}, "states_at_the_fermi_level_per_eV_per_atom_of_its_element": {"Mn 3d": 0.38, "S 3p": 0.32}}, "ground_state": {"method": "r²SCAN", "program": "our DFT code", "energy_above_hull_meV_per_atom": 36, "magnetic_order": "ferrimagnetic", "kind_of_order_is_decided_in_this_method": false}, "notes_on_the_results": {"notes": ["Within 1.5 eV of the Fermi level the density of states, per eV and atom and averaged over about 0.1 eV, is highest (0.92) at +0.90 eV. It stays above half of that from +0.43 to +1.23 eV. Within 1.5 eV of the Fermi level it is lowest (0.25) at −0.70 eV.", "The remaining notes are on the crystal's structure and ground state.", "The magnetic order is undecided, since the lowest states are too close to rank with confidence.", "Against the structure on which the magnetic orders were first compared, the lowest one's relaxation strains the crystal by up to 1.6% and shifts atoms by up to 0.07 Å."]}, "run_times": {"this_property": ["Our DFT code, r²SCAN single point with density of states (13 atoms, 7×7×7 k-mesh, 13×13×13 k-mesh for the density of states, spin-polarised): 2.4 min on 16 vCPUs (AMD EPYC)."]}}